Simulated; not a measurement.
{"formula": "Ni3Au5", "space_group": "Cmmm", "property": "orbital make-up of the electronic states", "method": {"name": "r²SCAN, with Löwdin's projections of the states", "program": "our DFT code", "known_error": "In our tests on 61 crystals, our DFT code and VASP agreed within 0.05 eV on a centre and 1 point on a share nine times in ten, but another choice of orbitals often changes a share by 10 to 60% of itself, and typically moves a centre by 0.1 eV, or by 0.3 for an early metal's d and 0.7 for a metal's p."}, "notes": ["Our DFT code projects the states on free atoms' orbitals, made orthogonal by Löwdin's method, and our own script averages over energy, so counts and shares are approximate.", "A shell's centre is the mean energy of the middle 80% of its filled states, over all its element's atoms, and its marks are the means around their 10% and 90% points. Its count includes its share of the bonds, so a formally empty shell has one too.", "Energies are from the Fermi level, and states are counted down to −12 eV. A shell may have gaps between its marks, so its centre is a mean and needn't be a level. Weight in a distant band can pull a mark far out, and the centre too.", "Densities of states are of both spins, and are converged to about 5%, except beside narrow peaks and in dips. Those at the Fermi level are averaged over about 0.1 eV, so beside a steep edge they take in its tail.", "The rest of the states lies in shells that aren't named, such as most elements' outer s, or in no orbital, as between the atoms. Most metals' empty p shells aren't projected on, so their neighbours' counts and shares take in part of that weight.", "These states are calculated without spin–orbit coupling, which would split Au 5d.", "The remaining notes are on the crystal's structure and ground state.", "r²SCAN can give a metal moments that are too large, or that the real one lacks, and can choose the wrong order."], "caution": "The crystal's structure or ground state is in some doubt; see the notes after the results.", "structure": {"cell": {"a": 7.452, "b": 8.089, "c": 3.984}, "sites": [["Ni", "2a", 0, 0, 0], ["Ni", "4j", 0, 0.2536, 0.5], ["Au", "2b", 0.5, 0, 0], ["Au", "4e", 0.25, 0.25, 0], ["Au", "4h", 0.2266, 0, 0.5]], "relaxed_in": "r²SCAN", "starting_structure": "a guess, made by putting other elements into a known structure and scaling its cell"}, "values": {"filled_shells": {"Ni 3d": {"electrons_per_atom": 8.9, "centre_eV": -1.29, "lower_mark_eV": -3.4, "upper_mark_eV": -0.4}, "Au 5d": {"electrons_per_atom": 9.7, "centre_eV": -4.64, "lower_mark_eV": -6.5, "upper_mark_eV": -2.3}}, "states_at_the_fermi_level_per_eV_per_atom": 0.67, "mean_states_per_eV_per_atom_in_ranges_from_the_fermi_level": {"−1.5 to 0 eV": 1.74, "−0.3 to 0 eV": 0.95, "0 to 0.3 eV": 0.58, "0 to 1.5 eV": 0.4}, "shares_at_the_fermi_level_percent": {"Ni 3d": 68, "Au 5d": 14, "the rest": 18}, "states_at_the_fermi_level_per_eV_per_atom_of_its_element": {"Ni 3d": 1.22, "Au 5d": 0.15}}, "ground_state": {"method": "r²SCAN", "program": "our DFT code", "energy_above_hull_meV_per_atom": 129, "magnetic_order": "antiferromagnetic"}, "notes_on_the_results": {"notes": ["Within 1.5 eV of the Fermi level the density of states, per eV and atom and averaged over about 0.1 eV, is highest (2.38) at the lower end of that range. Within 1.5 eV of the Fermi level it is lowest (0.28) at the upper end of that range.", "The remaining notes are on the crystal's structure and ground state.", "In its magnetic order, a distortion strains the crystal by up to 1.0% and shifts atoms by up to 0.01 Å, which is averaged out in the structure that is given."]}, "run_times": {"this_property": ["Our DFT code, r²SCAN single point with density of states (16 atoms, 245 k-points, 1,296-point k-mesh for the density of states, spin-polarised): 2.0 min on 16 vCPUs (AMD EPYC)."]}}